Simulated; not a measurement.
{"formula": "Fr6Te2Se", "space_group": "Immm", "property": "electric field gradients and quadrupole couplings", "method": {"name": "r²SCAN+rVV10", "program": "dft", "known_error": "In our tests on 74 crystals, 83 quadrupole couplings of various elements lay typically 10% from the measured ones, and within 25% four times in five, though small ones can be far off."}, "notes": ["The gradients are for atoms at rest. Vzz is the tensor's principal value of largest size. A site's number counts its element's sites in the structure's order.", "Spin–orbit coupling is left out, which can move the gradients at and beside Te. In our tests it moved some heavy elements' by next to nothing, and Bi's in Bi₂Se₃ by over half.", "We haven't compared a gradient at Fr1 and Fr2 with measurement, so the known error doesn't cover it.", "The remaining notes are on the crystal's structure and ground state.", "Nearly all the compounds of Fr from which the hull is built are copies of like elements' compounds, so a missing competing phase is likelier than usual.", "The gap in r²SCAN+rVV10 is typically 20 to 30% too narrow, by our tests."], "structure": {"cell": {"a": 6.234, "b": 8.87, "c": 18.691}, "sites": [["Fr", "4g", 0, 0.2648, 0], ["Fr", "8l", 0, 0.2421, 0.3386], ["Te", "4i", 0, 0, 0.1648], ["Se", "2c", 0.5, 0.5, 0]], "relaxed_in": "r²SCAN+rVV10", "starting_structure": "a guess, made by putting other elements into another crystal's structure, with its cell estimated from like compounds, by learned potentials and a fit to DFT's volumes"}, "values": {"sites": {"Fr1": {"Vzz_1e21_V_per_m2": 3.99, "asymmetry": 0.25, "Vzz_axis": "along c"}, "Fr2": {"Vzz_1e21_V_per_m2": -3.61, "asymmetry": 0.15, "Vzz_axis": "towards a neighbouring Se"}, "Te": {"Vzz_1e21_V_per_m2": -0.51, "asymmetry": 0.01}, "Se": {"Vzz_1e21_V_per_m2": 0.79, "asymmetry": 0.48}}}, "ground_state": {"method": "r²SCAN+rVV10", "program": "dft", "energy_above_hull_meV_per_atom": 27, "magnetic_order": "none"}, "run_times": {"this_property": ["r²SCAN+rVV10 single point with electric field gradients (9 atoms, 72 k-points): 75 s on 4 vCPUs (Intel Xeon)."]}}